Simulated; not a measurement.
{"material": "I4/mcm Ta₂Ni(211) on P-6m2 GaSe(0001)", "family": "metals on semiconductors and insulators", "design": {"substrate": "GaSe", "film": "Ta2Ni", "fit": 1}, "method": "One abrupt interface between two stoichiometric slabs in vacuum, at 0 K, with the film strained to the substrate. Indices are on the axes of each space group's standard setting. Each crystal was relaxed beforehand in r²SCAN+rVV10 in VASP. The learned potential PET-MAD ranked its faces and endings, and with D3 chose the arrangement, and but for magnetic metals and some other magnets set the film's thinning and inner displacements and each slab's far face, which DFT holds as they are. r²SCAN+rVV10 in our DFT code (PAW, 480 eV, dipole correction) relaxed up to 6 Å on each side of the interface, and the same atoms of each slab alone, for up to three pairs of endings. The values are those of the pair with the highest work of separation less the cost of its two cuts, which is the potential's less what the bare slabs gain in DFT. Band edges are those of the unstrained bulk crystals in HSE06, plus any spin–orbit shift from r²SCAN in VASP, lined up by the atoms' potentials in each slab's middle, and followed to the interface along any field there.", "check_against_measurements": {"summary": "The barriers were compared with published measurements on 249 pairs, whatever face was measured and with a pair's two barriers related by its measured gap, and were 0.45 eV off for electrons and 0.53 for holes (root mean square), with the largest misses on wide gaps. Their differences between two substrates under one metal beat predicting none, though for electrons only narrowly without the gaps of over 5 eV, but those between two metals on one substrate didn't: they were 0.44 eV off against 0.38, though 70% of those measured at 0.2 eV or more had the right sign. The works were compared with those of 62 pairs, mostly from liquid drops on ceramics or glass and then raised by 28% (the median by which the solid metals' calculated surface energies exceed their liquids' measured surface tensions), and were 0.76 J/m² too high on average, most of all on nitrides, SiC and diamond, and their differences were worse than predicting none (1.04 against 0.54 J/m²). The dipole is unchecked. Where two metals' barriers were calculated to differ by 0.65 eV or more, the measured difference was typically a third of that, so a ranking of metals is the calculation's, and may not hold in real contacts. The 25 electron barriers that were calculated at 0.6 eV or less, with 1.5 eV or more for holes, were 0.5 eV too low on average. About a fifth of the library was added after this comparison: most of its magnets, ordered alloys and semimetals, every crystal of over 24 atoms, and those with Pr, Nd or a noble gas. Eleven electron barriers with those metals, seven of them Cr's, were then 0.77 eV off, or 0.43 without Cr on BN, which was 2.2 eV too low. Three more were stopped unfinished.", "properties": {"electron barrier": {"bar": "missed, with an error in a change of substrate of 0.63 eV, against a bar of 0.40 and 1.31 for predicting no change", "least_change_taken_as_resolved": "0.65 eV"}, "hole barrier": {"bar": "missed, with an error in a change of substrate of 0.80 eV, against a bar of 0.40 and 1.71 for predicting no change", "least_change_taken_as_resolved": "0.8 eV"}}, "failed": {"a barrier's change between two metals on one substrate": "an error of 0.44 eV, against a bar of 0.40 and 0.38 for predicting no change", "work of separation": "an error in a change of 1.04 J/m², against a bar of 0.45 and 0.54 for predicting no change"}}, "known_limit": "Against measurements of liquid metals on crystals with a gap, this method's works of separation did worse than predicting no change. They are those of ideal, clean faces, and can be many times the measured ones, above all on diamond, SiC and nitrides.", "warnings": ["Nothing tests how far the two crystals would react in time, or whether this interface could be grown. Other faces, endings or oxygen contents can give very different values."], "caution": "Some of these results are doubtful; see the notes after them.", "substrate": {"formula": "GaSe", "space_group": "P-6m2", "lattice_lengths_A": [3.76, 3.76, 16.028], "face": "(0001)", "cells_in_the_ending": 1, "outer_planes_before_relaxing": "Se, Ga at 1.2 Å", "on_the_relaxed_bare_face": "each element's outermost atom lies at a depth of 0.0 Å for Se and 1.2 Å for Ga", "hse06_gap_eV": 1.78, "r2scan_rvv10_gap_without_spin_orbit_coupling_eV": 1.39, "spin_orbit_coupling_included": true, "bare_ionisation_energy_eV": 5.43, "bare_electron_affinity_eV": 3.65}, "film": {"formula": "Ta2Ni", "space_group": "I4/mcm", "lattice_lengths_A": [6.167, 6.167, 4.831], "face": "(211)", "cells_in_the_ending": 1, "outer_planes_before_relaxing": "Ta, Ta₂ at 0.4 Å, TaNi at 0.9 Å, TaNi at 2.3 Å", "on_the_relaxed_bare_face": "each element's outermost atom lies at a depth of 0.0 Å for Ta and 0.7 Å for Ni", "note": "The lattice lengths are the unstrained crystal's, and the bare levels the strained film's.", "bare_work_function_eV": 4.27}, "fit": "2 cells of Ta₂Ni(211) on 6 of GaSe(0001), with [01-1] along [11-20], in 73.5 Å² and 156 atoms; the film is strained by −0.2% and −4.1% in the plane and +2.0% along its normal", "values": {"electron_barrier_eV": 1.14, "hole_barrier_eV": 0.64, "work_of_separation_J_per_m2": 1.69, "shortest_distance_across_A": 2.38, "interface_dipole_eV": -0.51}, "standard_errors": {"work_of_separation_J_per_m2": 0.17, "electron_barrier_eV": 0.11, "hole_barrier_eV": 0.11, "interface_dipole_eV": 0.06}, "definitions": {"electron_barrier_eV": "The substrate's conduction edge less the Fermi level.", "hole_barrier_eV": "The Fermi level less the substrate's valence edge.", "work_of_separation_J_per_m2": "The energy to part the interface into two relaxed slabs, with the film still strained.", "shortest_distance_across_A": "The shortest distance between an atom of the substrate and one of the film.", "interface_dipole_eV": "How far joining raises the film's levels against the substrate's, from where a common vacuum level puts them.", "standard_errors": "Rough allowances for tied endings, a field in a slab, charge in r²SCAN's bands or a semimetal's gap on the k-mesh. They aren't statistical, and leave out the method's own error."}, "search": ["the learned potential PET-MAD, with D3's dispersion, relaxed 96 placings of 6 pairs of endings, and has a work of separation of 1.75 J/m² for this one", "GaSe ends, before relaxing and in one cell of its face, in Se, Ga at 1.2 Å", "Ta₂Ni ends, before relaxing and in one cell of its face, in Ta, Ta₂ at 0.4 Å, TaNi at 0.9 Å, TaNi at 2.3 Å"], "other_endings": ["in the same DFT with GaSe ending in another arrangement of the same planes, which ranks 0.08 J/m² behind: electron barrier 1.23 eV, hole barrier 0.55 eV, dipole −0.62 eV and work of separation 1.61 J/m², with a bare ionisation energy of 5.45 eV for GaSe and Ni–Se nearest across (its joined cell's furthest atom, of Se, moved 2.12 Å; less sure, for a rearranged joined cell)", "in the same DFT with GaSe ending in another arrangement of the same planes and Ta₂Ni ending in TaNi, Ta₂ at 0.6 Å, TaNi at 1.1 Å, TaNi at 2.5 Å, which ranks 0.14 J/m² behind: electron barrier 1.35 eV, hole barrier 0.43 eV, dipole −0.46 eV and work of separation 1.34 J/m², with a bare ionisation energy of 5.45 eV for GaSe, a bare work function of 4.56 eV for Ta₂Ni and Ni–Se nearest across (its joined cell's furthest atom, of Se, moved 1.59 Å; less sure, for a rearranged joined cell and the start of a reaction or of mixing)", "another pair of endings ties with the first, in this ranking or in the potential's alone, so its values could have come first"], "bonding": "shortest distance across 2.38 Å (Ni–Se, the film's atom first); contacts within 1.17 times their covalent radii and 0.7 Å of both atoms' shortest: Ni–Se 2.7 per nm² at 2.38–2.42 Å, Ta–Se 23.1 per nm² at 2.54–2.92 Å, Ta–Ga 2.7 per nm² at 2.96–2.97 Å", "structure": {"cell_A": [[-7.52, 0.0, 0.0], [1.88, -9.768, 0.0], [0.0, 0.0, 56.0]], "symbols": "Se Ga Ga Se Se Ga Ga Se Se Ga Ga Se Se Ga Ga Se Se Ga Ga Se Se Ga Ga Se Se Ga Ga Se Se Ga Ga Se Se Ga Ga Se Se Ga Ga Se Se Ga Ga Se Se Ga Ga Se Se Ga Ga Se Se Ga Ga Se Se Ga Ga Se Se Ga Ga Se Se Ga Ga Se Se Ga Ga Se Se Ga Ga Se Se Ga Ga Se Se Ga Ga Se Se Ga Ga Se Se Ga Ga Se Se Ga Ga Se Ni Ni Ta Ta Ta Ta Ni Ni Ta Ta Ta Ta Ni Ni Ta Ta Ta Ta Ni Ni Ta Ta Ta Ta Ni Ni Ta Ta Ta Ta Ni Ni Ta Ta Ta Ta Ni Ni Ta Ta Ta Ta Ni Ni Ta Ta Ta Ta Ni Ni Ta Ta Ta Ta Ni Ni Ta Ta Ta Ta", "substrate_atoms": 96, "positions_from_the_learned_potential_A": [[-3.76, -6.51, 6.85], [-3.76, -4.34, 8.01], [-3.76, -4.34, 10.45], [-3.76, -6.51, 11.61], [-1.88, -5.43, 14.88], [-3.76, -6.51, 16.04], [-3.76, -6.51, 18.47], [-1.88, -5.43, 19.63], [-3.76, -6.51, 22.89], [-3.76, -4.34, 24.05], [-3.76, -4.34, 26.48], [-3.76, -6.51, 27.64], [-1.88, -5.43, 30.91], [-3.77, -6.58, 32.4], [-3.65, -7.39, 35.07], [-2.04, -4.88, 36.04], [-5.64, -3.25, 6.85], [-5.64, -1.08, 8.01], [-5.64, -1.09, 10.45], [-5.64, -3.26, 11.61], [-3.76, -2.17, 14.88], [-5.64, -3.26, 16.04], [-5.64, -3.26, 18.47], [-3.76, -2.17, 19.63], [-5.64, -3.26, 22.89], [-5.64, -1.09, 24.05], [-5.64, -1.09, 26.48], [-5.64, -3.26, 27.64], [-3.76, -2.17, 30.91], [-5.65, -3.29, 31.96], [-5.48, -3.17, 34.4], [-3.65, -1.82, 35.37], [-0.0, -6.51, 6.85], [-0.0, -4.34, 8.01], [0.0, -4.34, 10.45], [-0.0, -6.51, 11.61], [-5.64, -5.43, 14.88], [-0.0, -6.51, 16.04], [-0.0, -6.51, 18.47], [-5.64, -5.43, 19.63], [-0.0, -6.51, 22.89], [-0.0, -4.34, 24.05], [-0.0, -4.34, 26.48], [-0.0, -6.51, 27.64], [-5.64, -5.43, 30.91], [-0.01, -6.48, 32.05], [-0.14, -6.29, 34.61], [-5.58, -5.1, 35.99], [-1.88, -3.25, 6.85], [-1.88, -1.08, 8.01], [-1.88, -1.09, 10.45], [-1.88, -3.26, 11.61], [-0.0, -2.17, 14.88], [-1.88, -3.26, 16.04], [-1.88, -3.26, 18.47], [-0.0, -2.17, 19.63], [-1.88, -3.26, 22.89], [-1.88, -1.09, 24.05], [-1.88, -1.09, 26.48], [-1.88, -3.26, 27.64], [-0.0, -2.17, 30.91], [-1.87, -3.29, 31.94], [-1.81, -3.07, 34.33], [0.11, -1.95, 35.43], [-1.88, -9.77, 6.85], [-1.88, -7.6, 8.01], [-1.88, -7.6, 10.45], [-3.76, 0.0, 11.61], [-0.0, -8.68, 14.88], [-3.76, 0.0, 16.04], [-3.76, 0.0, 18.47], [-0.0, -8.68, 19.63], [-3.76, 0.0, 22.89], [-1.88, -7.6, 24.05], [-1.88, -7.6, 26.48], [-3.76, 0.0, 27.64], [-0.0, -8.68, 30.91], [-1.87, -9.76, 32.01], [-2.16, -9.25, 34.32], [0.09, -8.56, 35.92], [1.88, -9.77, 6.85], [-5.64, -7.6, 8.01], [-5.64, -7.6, 10.45], [0.0, 0.0, 11.61], [-3.76, -8.68, 14.88], [0.0, 0.0, 16.04], [0.0, 0.0, 18.47], [-3.76, -8.68, 19.63], [0.0, 0.0, 22.89], [-5.64, -7.6, 24.05], [-5.64, -7.6, 26.48], [0.0, 0.0, 27.64], [-3.76, -8.68, 30.91], [1.87, -9.74, 32.1], [-5.17, -9.3, 34.48], [-3.01, -9.24, 37.27], [-6.08, -4.4, 49.15], [-3.59, -7.79, 48.18], [0.13, -5.95, 47.76], [-2.23, -3.72, 47.47], [-4.54, -5.44, 47.49], [-5.89, -8.1, 47.1], [-2.2, -6.23, 47.04], [-0.76, -4.82, 45.71], [-3.6, -7.85, 45.51], [-5.93, -5.68, 45.16], [-0.72, -7.33, 45.07], [-3.06, -5.15, 44.75], [-5.91, -8.21, 44.5], [-4.48, -6.74, 43.3], [-0.76, -4.91, 43.08], [-2.18, -7.59, 42.74], [-5.38, -4.39, 42.64], [0.74, -7.06, 42.3], [-3.07, -5.26, 42.08], [-1.62, -3.8, 40.9], [-4.51, -6.82, 40.6], [0.71, -4.67, 40.28], [-1.63, -6.31, 40.16], [-3.93, -4.14, 39.83], [0.73, -7.17, 39.65], [-5.34, -5.73, 38.33], [-1.62, -3.85, 38.36], [-3.08, -6.6, 37.81], [-5.4, -8.29, 37.75], [-0.12, -6.14, 37.45], [-5.14, -9.29, 49.15], [-4.53, -2.91, 48.18], [-0.81, -1.06, 47.76], [-1.29, -8.6, 47.47], [-5.48, -0.56, 47.49], [-6.83, -3.22, 47.1], [-3.14, -1.35, 47.04], [0.18, -9.7, 45.71], [-4.54, -2.96, 45.51], [-6.87, -0.79, 45.16], [-1.66, -2.44, 45.07], [-4.0, -0.26, 44.75], [-6.85, -3.33, 44.5], [-5.42, -1.85, 43.3], [-1.7, -0.03, 43.08], [-3.11, -2.73, 42.76], [-4.45, -9.25, 42.66], [-0.21, -2.19, 42.33], [-4.01, -0.36, 42.12], [-0.7, -8.65, 40.92], [-5.42, -1.99, 40.69], [1.62, -9.52, 40.32], [-2.53, -1.43, 40.28], [-3.04, -9.02, 39.98], [-0.18, -2.28, 39.74], [-6.27, -0.85, 38.46], [-0.74, -8.78, 38.42], [-3.9, -1.86, 38.01], [-6.33, -3.33, 37.83], [-1.07, -1.19, 37.66]], "relaxed_positions_A": [[-3.76, -6.51, 6.85], [-3.76, -4.34, 8.01], [-3.76, -4.34, 10.45], [-3.76, -6.51, 11.61], [-1.88, -5.43, 14.88], [-3.76, -6.51, 16.04], [-3.76, -6.51, 18.47], [-1.88, -5.43, 19.63], [-3.76, -6.51, 22.89], [-3.76, -4.34, 24.05], [-3.76, -4.34, 26.48], [-3.76, -6.51, 27.64], [-1.88, -5.43, 30.91], [-3.77, -6.52, 32.26], [-3.67, -7.08, 34.92], [-1.99, -4.78, 36.06], [-5.64, -3.25, 6.85], [-5.64, -1.08, 8.01], [-5.64, -1.09, 10.45], [-5.64, -3.26, 11.61], [-3.76, -2.17, 14.88], [-5.64, -3.26, 16.04], [-5.64, -3.26, 18.47], [-3.76, -2.17, 19.63], [-5.64, -3.26, 22.89], [-5.64, -1.09, 24.05], [-5.64, -1.09, 26.48], [-5.64, -3.26, 27.64], [-3.76, -2.17, 30.91], [-5.63, -3.29, 32.0], [-5.36, -3.24, 34.46], [-3.54, -1.76, 35.4], [-0.0, -6.51, 6.85], [-0.0, -4.34, 8.01], [0.0, -4.34, 10.45], [0.0, -6.51, 11.61], [-5.64, -5.43, 14.88], [0.0, -6.51, 16.04], [0.0, -6.51, 18.47], [-5.64, -5.43, 19.63], [0.0, -6.51, 22.89], [0.0, -4.34, 24.05], [0.0, -4.34, 26.48], [0.0, -6.51, 27.64], [-5.64, -5.43, 30.91], [-0.03, -6.5, 32.18], [-0.84, -6.92, 34.61], [-5.58, -5.17, 36.04], [-1.88, -3.25, 6.85], [-1.88, -1.08, 8.01], [-1.88, -1.09, 10.45], [-1.88, -3.26, 11.61], [0.0, -2.17, 14.88], [-1.88, -3.26, 16.04], [-1.88, -3.26, 18.47], [0.0, -2.17, 19.63], [-1.88, -3.26, 22.89], [-1.88, -1.09, 24.05], [-1.88, -1.09, 26.48], [-1.88, -3.26, 27.64], [0.0, -2.17, 30.91], [-1.88, -3.29, 31.94], [-1.7, -3.01, 34.33], [0.25, -1.91, 35.43], [-1.88, -9.77, 6.85], [-1.88, -7.6, 8.01], [-1.88, -7.6, 10.45], [-3.76, 0.0, 11.61], [0.0, -8.68, 14.88], [-3.76, 0.0, 16.04], [-3.76, 0.0, 18.47], [0.0, -8.68, 19.63], [-3.76, 0.0, 22.89], [-1.88, -7.6, 24.05], [-1.88, -7.6, 26.48], [-3.76, 0.0, 27.64], [0.0, -8.68, 30.91], [-1.87, -9.77, 32.02], [-2.26, -9.24, 34.33], [0.51, -8.63, 36.03], [1.88, -9.77, 6.85], [-5.64, -7.6, 8.01], [-5.64, -7.6, 10.45], [0.0, 0.0, 11.61], [-3.76, -8.68, 14.88], [0.0, 0.0, 16.04], [0.0, 0.0, 18.47], [-3.76, -8.68, 19.63], [0.0, 0.0, 22.89], [-5.64, -7.6, 24.05], [-5.64, -7.6, 26.48], [0.0, 0.0, 27.64], [-3.76, -8.68, 30.91], [1.85, -9.74, 32.04], [-4.93, -9.35, 34.33], [-2.94, -9.17, 37.26], [-6.02, -4.32, 49.24], [-3.53, -7.71, 48.27], [0.2, -5.87, 47.84], [-2.17, -3.64, 47.56], [-4.48, -5.36, 47.58], [-5.83, -8.02, 47.18], [-2.13, -6.15, 47.13], [-0.69, -4.74, 45.79], [-3.53, -7.77, 45.6], [-5.86, -5.6, 45.25], [-0.66, -7.25, 45.15], [-3.0, -5.07, 44.84], [-5.85, -8.13, 44.59], [-4.42, -6.66, 43.39], [-0.7, -4.83, 43.17], [-2.11, -7.51, 42.8], [-5.33, -4.31, 42.69], [0.79, -7.01, 42.38], [-3.01, -5.18, 42.13], [-1.57, -3.73, 40.95], [-4.47, -6.76, 40.66], [0.74, -4.63, 40.33], [-1.61, -6.25, 40.16], [-3.89, -4.09, 39.86], [0.75, -7.11, 39.69], [-5.33, -5.67, 38.39], [-1.57, -3.81, 38.37], [-3.05, -6.55, 37.78], [-5.32, -8.22, 37.95], [-0.11, -6.19, 37.38], [-5.08, -9.21, 49.24], [-4.47, -2.83, 48.27], [-0.74, -0.98, 47.84], [-1.23, -8.52, 47.56], [-5.42, -0.48, 47.58], [-6.77, -3.14, 47.18], [-3.07, -1.27, 47.13], [0.25, -9.62, 45.79], [-4.47, -2.88, 45.6], [-6.8, -0.71, 45.25], [-1.6, -2.36, 45.15], [-3.94, -0.18, 44.84], [-6.79, -3.24, 44.59], [-5.36, -1.77, 43.39], [-1.64, 0.05, 43.17], [-3.04, -2.66, 42.82], [-4.39, -9.18, 42.72], [-0.14, -2.14, 42.41], [-3.95, -0.29, 42.18], [-0.65, -8.58, 40.98], [-5.38, -1.92, 40.74], [1.66, -9.49, 40.4], [-2.51, -1.38, 40.3], [-2.98, -8.97, 40.01], [-0.15, -2.24, 39.76], [-6.26, -0.8, 38.53], [-0.69, -8.75, 38.47], [-3.94, -1.82, 38.05], [-6.32, -3.29, 37.81], [-1.06, -1.16, 37.65]], "largest_force_eV_per_A": 0.076}, "notes_on_the_results": {"warnings": ["The joined cell has rearranged, moving an atom of Se in GaSe by 1.9 Å, and another search could end elsewhere.", "The crystals have begun to react or mix, and the values include that. These atoms have lost at least half of their shortest bonds to their own crystal, and are bonded to the other: 1 Se of GaSe (from Ga to Ni)."]}, "run_times": ["structure search with the learned potential PET-MAD and D3 (156 atoms): 482 s on 16 vCPUs (AMD EPYC).", "r²SCAN+rVV10 potentials and edges of a bulk crystal in our DFT code (8 atoms): 5 s on 16 vCPUs (AMD EPYC).", "HSE06 band edges of a bulk crystal in our DFT code (8 atoms): 9 s on 16 vCPUs (AMD EPYC).", "r²SCAN+rVV10 relaxation of a slab in our DFT code, 7 runs (60 to 156 atoms): 50 to 1,244 s each on 16 vCPUs (AMD EPYC).", "r²SCAN+rVV10 single point of a slab in our DFT code, 3 runs (156 atoms): 366 to 511 s each on 60 vCPUs (Intel Xeon).", "r²SCAN+rVV10 single point of a slab in our DFT code, 4 runs (60 to 96 atoms): 53 to 150 s each on 16 vCPUs (AMD EPYC)."]}